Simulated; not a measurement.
{"material": "P-3m1 CaZn₂P₂(0001) on P2/c ZnWO₄(010)", "family": "junctions of semiconductors and insulators", "design": {"substrate": "ZnWO4", "film": "CaZn2P2", "fit": 1}, "method": "One abrupt interface between two stoichiometric slabs in vacuum, at 0 K, with the film strained to the substrate. Indices are on the axes of each space group's standard setting. Each crystal was relaxed beforehand in r²SCAN+rVV10 in VASP. The learned potential PET-MAD ranked its faces and endings, and with D3 chose the arrangement, and but for magnetic metals and some other magnets set the film's thinning and inner displacements and each slab's far face, which DFT holds as they are. r²SCAN+rVV10 in our DFT code (PAW, 480 eV, dipole correction) relaxed up to 6 Å on each side of the interface, and the same atoms of each slab alone, for up to three pairs of endings. The values are those of the pair with the highest work of separation less the cost of its two cuts, which is the potential's less what the bare slabs gain in DFT. Band edges are those of the unstrained bulk crystals in HSE06, plus any spin–orbit shift from r²SCAN in VASP, lined up by the atoms' potentials in each slab's middle, and followed to the interface along any field there.", "check_against_measurements": {"summary": "The valence offsets were compared with published measurements on 103 pairs, whatever face was measured, and the conduction offsets on 40, many of them derived from measured gaps. They were 0.91 and 0.93 eV off (root mean square). Half of the valence offsets were within 0.38 eV, but 19 missed by over 1 eV, and the worst by 3.9 eV. Sorted afterwards, those with a face that is said to be made neutral by a partly filled plane, or with a warning of a field, did no better than predicting no change, and those with a gap of over 6 eV were about 1.2 eV off. The work and the dipole are unchecked. About a fifth of the library was added after this comparison: most of its magnets, ordered alloys and semimetals, every crystal of over 24 atoms, and those with Pr, Nd or a noble gas.", "properties": {"valence offset": {"bar": "missed, with a mean error in a change of 0.92 eV, against a bar of 0.35 and 1.76 for predicting no change", "least_change_taken_as_resolved": "0.95 eV"}, "conduction offset": {"bar": "missed, with a mean error in a change of 0.70 eV, against a bar of 0.35 and 1.42 for predicting no change", "least_change_taken_as_resolved": "0.95 eV"}}}, "warnings": ["Nothing tests how far the two crystals would react in time, or whether this interface could be grown. Other faces, endings or oxygen contents can give very different values."], "substrate": {"formula": "ZnWO4", "space_group": "P2/c", "lattice_lengths_A": [4.661, 5.689, 4.908], "face": "(010)", "cells_in_the_ending": 1, "outer_planes_before_relaxing": "O₂, Zn at 0.3 Å, W at 1.1 Å, O₂ at 1.6 Å", "on_the_relaxed_bare_face": "each element's outermost atom lies at a depth of 0.0 Å for O, 0.5 Å for Zn and 1.1 Å for W", "hse06_gap_eV": 4.35, "r2scan_rvv10_gap_without_spin_orbit_coupling_eV": 3.26, "spin_orbit_coupling_included": true, "bare_ionisation_energy_eV": 8.18, "bare_electron_affinity_eV": 3.83}, "film": {"formula": "CaZn2P2", "space_group": "P-3m1", "lattice_lengths_A": [4.004, 4.004, 6.79], "face": "(0001)", "cells_in_the_ending": 1, "outer_planes_before_relaxing": "Zn, P at 0.7 Å, Ca at 2.5 Å", "on_the_relaxed_bare_face": "each element's outermost atom lies at a depth of 0.0 Å for Zn, 0.4 Å for P and 2.3 Å for Ca", "note": "The lattice lengths are the unstrained crystal's, and the bare levels the strained film's.", "hse06_gap_eV": 1.5, "r2scan_rvv10_gap_without_spin_orbit_coupling_eV": 1.08, "spin_orbit_coupling_included": true, "bare_ionisation_energy_eV": 4.8, "bare_electron_affinity_eV": 3.31}, "fit": "5 cells of CaZn₂P₂(0001) on 3 of ZnWO₄(010), with [1-100] along [10-1], in 68.6 Å² and 244 atoms; the film is strained by +2.5% and −3.5% in the plane and +0.5% along its normal", "values": {"valence_offset_eV": 3.69, "conduction_offset_eV": 0.83, "work_of_separation_J_per_m2": 0.56, "shortest_distance_across_A": 2.17, "interface_dipole_eV": 0.31, "alignment": "staggered (type II), with the lower conduction edge in ZnWO₄ and the higher valence edge in CaZn₂P₂"}, "standard_errors": {}, "definitions": {"valence_offset_eV": "The film's valence edge less the substrate's.", "conduction_offset_eV": "The film's conduction edge less the substrate's.", "work_of_separation_J_per_m2": "The energy to part the interface into two relaxed slabs, with the film still strained.", "shortest_distance_across_A": "The shortest distance between an atom of the substrate and one of the film.", "interface_dipole_eV": "How far joining raises the film's levels against the substrate's, from where a common vacuum level puts them."}, "search": ["the learned potential PET-MAD, with D3's dispersion, relaxed 32 placings, and has a work of separation of 0.65 J/m² for this one", "ZnWO₄ ends, before relaxing and in one cell of its face, in O₂, Zn at 0.3 Å, W at 1.1 Å, O₂ at 1.6 Å", "CaZn₂P₂ ends, before relaxing and in one cell of its face, in Zn, P at 0.7 Å, Ca at 2.5 Å"], "other_endings": [], "bonding": "shortest distance across 2.17 Å (Zn–O, the film's atom first); contacts within 1.17 times their covalent radii and 0.7 Å of both atoms' shortest: Zn–O 2.9 per nm² at 2.17–2.19 Å", "structure": {"cell_A": [[4.702, 4.908, 0.0], [-9.281, 4.908, 0.0], [0.0, 0.0, 64.0]], "symbols": "O O Zn W O O O O W Zn O O O O Zn W O O O O W Zn O O O O Zn W O O O O W Zn O O O O Zn W O O O O W Zn O O O O Zn W O O O O W Zn O O O O Zn W O O O O W Zn O O O O Zn W O O O O W Zn O O O O Zn W O O O O W Zn O O O O Zn W O O O O W Zn O O O O Zn W O O O O W Zn O O O O Zn W O O O O W Zn O O O O Zn W O O O O W Zn O O Zn P Ca P Zn Zn P Ca P Zn Zn P Ca P Zn Zn P Ca P Zn Zn P Ca P Zn Zn P Ca P Zn Zn P Ca P Zn Zn P Ca P Zn Zn P Ca P Zn Zn P Ca P Zn Zn P Ca P Zn Zn P Ca P Zn Zn P Ca P Zn Zn P Ca P Zn Zn P Ca P Zn Zn P Ca P Zn Zn P Ca P Zn Zn P Ca P Zn Zn P Ca P Zn Zn P Ca P Zn", "substrate_atoms": 144, "positions_from_the_learned_potential_A": [[-8.09, 4.59, 7.66], [-1.14, 7.69, 7.66], [-4.62, 6.14, 8.19], [-6.97, 3.69, 8.7], [-3.31, 7.09, 9.23], [-1.26, 5.18, 9.23], [-1.25, 7.66, 10.41], [-7.97, 4.62, 10.41], [-2.28, 6.14, 10.88], [-4.63, 3.68, 11.62], [-1.09, 5.38, 11.98], [-3.47, 6.89, 11.97], [-8.15, 4.43, 13.35], [-1.07, 7.84, 13.35], [-4.61, 6.14, 13.67], [-6.96, 3.68, 14.46], [-3.29, 7.05, 14.9], [-1.27, 5.22, 14.9], [-1.25, 7.68, 16.1], [-7.97, 4.59, 16.1], [-2.28, 6.14, 16.54], [-4.63, 3.68, 17.33], [-1.09, 5.38, 17.65], [-3.47, 6.89, 17.65], [-8.15, 4.43, 19.04], [-1.07, 7.84, 19.04], [-4.61, 6.14, 19.36], [-6.96, 3.68, 20.15], [-3.29, 7.05, 20.59], [-1.27, 5.22, 20.59], [-1.25, 7.68, 21.79], [-7.97, 4.59, 21.79], [-2.28, 6.14, 22.23], [-4.63, 3.68, 23.02], [-1.09, 5.38, 23.34], [-3.47, 6.89, 23.34], [-8.13, 4.43, 24.74], [-1.05, 7.85, 24.73], [-4.61, 6.14, 24.99], [-6.93, 3.7, 25.82], [-3.27, 7.06, 26.26], [-1.27, 5.22, 26.31], [-1.22, 7.65, 27.47], [-7.96, 4.64, 27.47], [-2.33, 6.16, 27.91], [-4.58, 3.55, 28.59], [-1.22, 5.35, 29.1], [-3.46, 7.05, 28.95], [1.23, 4.59, 7.66], [-5.8, 7.69, 7.66], [0.0, 1.24, 8.19], [2.36, 3.69, 8.7], [1.31, 2.19, 9.23], [-5.92, 5.18, 9.23], [-5.91, 7.66, 10.41], [1.35, 4.62, 10.41], [-6.94, 6.14, 10.88], [-4.59, 8.59, 11.62], [-5.75, 5.38, 11.98], [1.15, 1.98, 11.97], [1.17, 4.43, 13.35], [-5.73, 7.84, 13.35], [0.01, 1.23, 13.67], [2.36, 3.68, 14.46], [1.33, 2.14, 14.9], [-5.93, 5.22, 14.9], [-5.91, 7.68, 16.1], [1.35, 4.59, 16.1], [-6.94, 6.14, 16.54], [-4.59, 8.59, 17.33], [-5.75, 5.38, 17.65], [1.15, 1.98, 17.65], [1.17, 4.43, 19.04], [-5.73, 7.84, 19.04], [0.01, 1.23, 19.36], [2.36, 3.68, 20.15], [1.33, 2.14, 20.59], [-5.93, 5.22, 20.59], [-5.91, 7.68, 21.79], [1.35, 4.59, 21.79], [-6.94, 6.14, 22.23], [-4.59, 8.59, 23.02], [-5.75, 5.38, 23.34], [1.15, 1.98, 23.34], [1.15, 4.42, 24.75], [-5.75, 7.84, 24.75], [0.02, 1.22, 24.99], [2.33, 3.66, 25.84], [1.33, 2.13, 26.32], [-5.91, 5.23, 26.3], [-5.88, 7.62, 27.49], [1.36, 4.59, 27.53], [-6.9, 6.12, 27.98], [-4.57, 8.61, 28.5], [-5.81, 5.19, 29.08], [1.26, 2.12, 29.08], [-3.43, 4.59, 7.66], [-1.18, 2.78, 7.66], [0.05, 6.14, 8.19], [-2.31, 3.69, 8.7], [-3.35, 2.19, 9.23], [3.4, 5.18, 9.23], [-1.3, 2.75, 10.41], [-3.31, 4.62, 10.41], [-2.32, 1.23, 10.88], [0.03, 3.68, 11.62], [3.57, 5.38, 11.98], [-3.51, 1.98, 11.97], [-3.49, 4.43, 13.35], [-1.11, 2.93, 13.35], [0.05, 6.14, 13.67], [-2.3, 3.68, 14.46], [-3.33, 2.14, 14.9], [3.39, 5.22, 14.9], [-1.29, 2.77, 16.1], [-3.31, 4.59, 16.1], [2.38, 6.14, 16.54], [0.03, 3.68, 17.33], [3.57, 5.38, 17.65], [-3.51, 1.98, 17.65], [-3.49, 4.43, 19.04], [-1.11, 2.93, 19.04], [0.05, 6.14, 19.36], [-2.3, 3.68, 20.15], [-3.33, 2.14, 20.59], [3.39, 5.22, 20.59], [-1.29, 2.77, 21.79], [-3.31, 4.59, 21.79], [2.38, 6.14, 22.23], [0.03, 3.68, 23.02], [3.57, 5.38, 23.34], [-3.51, 1.98, 23.34], [-3.48, 4.43, 24.75], [-1.11, 2.93, 24.75], [0.05, 6.14, 25.01], [-2.29, 3.68, 25.84], [-3.31, 2.14, 26.32], [3.39, 5.2, 26.27], [-1.24, 2.76, 27.49], [-3.34, 4.6, 27.51], [-2.23, 1.2, 27.91], [-0.02, 3.76, 28.63], [3.64, 5.28, 28.96], [-3.35, 2.02, 29.09], [-0.31, 7.3, 56.34], [-2.83, 1.7, 55.98], [0.3, 5.0, 54.06], [-0.3, 7.27, 52.28], [-2.82, 1.67, 51.58], [-0.31, 7.29, 49.77], [-2.83, 1.7, 49.06], [0.3, 4.97, 47.26], [-0.3, 7.26, 45.47], [-2.82, 1.67, 44.75], [-0.31, 7.29, 42.95], [-2.83, 1.7, 42.24], [0.3, 4.97, 40.44], [-0.3, 7.26, 38.64], [-2.82, 1.67, 37.93], [-0.31, 7.29, 36.13], [-2.84, 1.69, 35.42], [0.3, 4.96, 33.56], [-0.33, 7.33, 31.8], [-2.87, 1.69, 31.18], [-7.78, 5.34, 56.34], [-5.6, 4.65, 55.98], [-2.48, 7.94, 54.06], [-7.77, 5.3, 52.28], [-5.59, 4.61, 51.58], [-7.78, 5.33, 49.77], [-5.6, 4.65, 49.06], [-2.47, 7.92, 47.26], [-7.77, 5.3, 45.47], [-5.59, 4.61, 44.75], [-7.78, 5.33, 42.95], [-5.6, 4.65, 42.24], [-2.47, 7.92, 40.44], [-7.77, 5.3, 38.64], [-5.59, 4.61, 37.93], [-7.78, 5.33, 36.13], [-5.59, 4.63, 35.45], [-2.44, 7.89, 33.66], [-7.79, 5.23, 31.92], [-5.62, 4.7, 31.26], [-4.05, 6.32, 56.34], [-1.87, 5.63, 55.98], [-3.44, 4.02, 54.06], [-4.04, 6.29, 52.28], [-1.86, 5.59, 51.58], [-4.05, 6.31, 49.77], [-1.87, 5.63, 49.06], [-3.43, 3.99, 47.26], [-4.03, 6.28, 45.47], [-1.86, 5.59, 44.75], [-4.05, 6.31, 42.95], [-1.87, 5.63, 42.24], [-3.43, 3.99, 40.44], [-4.03, 6.28, 38.64], [-1.86, 5.59, 37.93], [-4.05, 6.31, 36.13], [-1.86, 5.61, 35.44], [-3.4, 3.97, 33.57], [-3.99, 6.25, 31.91], [-1.79, 5.58, 31.2], [-1.28, 3.38, 56.34], [0.9, 2.68, 55.98], [-0.67, 1.07, 54.06], [-1.26, 3.34, 52.28], [0.92, 2.65, 51.58], [-1.27, 3.36, 49.77], [0.9, 2.68, 49.06], [-0.66, 1.04, 47.26], [-1.26, 3.33, 45.47], [0.92, 2.65, 44.75], [-1.27, 3.36, 42.95], [0.9, 2.68, 42.24], [-0.66, 1.04, 40.44], [-1.26, 3.33, 38.64], [0.92, 2.65, 37.93], [-1.27, 3.36, 36.13], [0.9, 2.68, 35.44], [-0.69, 1.05, 33.59], [-1.21, 3.29, 31.69], [0.98, 2.52, 31.21], [2.46, 4.36, 56.34], [-4.64, 8.57, 55.98], [-6.21, 6.96, 54.06], [2.47, 4.32, 52.28], [-4.63, 8.54, 51.58], [2.46, 4.35, 49.77], [-4.64, 8.57, 49.06], [-6.21, 6.93, 47.26], [2.47, 4.32, 45.47], [-4.63, 8.54, 44.75], [2.46, 4.35, 42.95], [-4.64, 8.57, 42.24], [-6.21, 6.93, 40.44], [2.47, 4.32, 38.64], [-4.63, 8.54, 37.93], [2.46, 4.35, 36.13], [-4.64, 8.56, 35.45], [-6.22, 6.89, 33.65], [2.44, 4.28, 31.79], [-4.65, 8.48, 31.52]], "relaxed_positions_A": [[-8.09, 4.59, 7.66], [-1.14, 7.69, 7.66], [-4.62, 6.14, 8.19], [-6.97, 3.69, 8.7], [-3.31, 7.09, 9.23], [-1.26, 5.18, 9.23], [-1.25, 7.66, 10.41], [-7.97, 4.62, 10.41], [-2.28, 6.14, 10.88], [-4.63, 3.68, 11.62], [-1.09, 5.38, 11.98], [-3.47, 6.89, 11.97], [-8.15, 4.43, 13.35], [-1.07, 7.84, 13.35], [-4.61, 6.14, 13.67], [-6.96, 3.68, 14.46], [-3.29, 7.05, 14.9], [-1.27, 5.22, 14.9], [-1.25, 7.68, 16.1], [-7.97, 4.59, 16.1], [-2.28, 6.14, 16.54], [-4.63, 3.68, 17.33], [-1.09, 5.38, 17.65], [-3.47, 6.89, 17.65], [-8.15, 4.43, 19.04], [-1.07, 7.84, 19.04], [-4.61, 6.14, 19.36], [-6.96, 3.68, 20.15], [-3.29, 7.05, 20.59], [-1.27, 5.22, 20.59], [-1.25, 7.68, 21.79], [-7.97, 4.59, 21.79], [-2.28, 6.14, 22.23], [-4.63, 3.68, 23.02], [-1.09, 5.38, 23.34], [-3.47, 6.89, 23.34], [-8.15, 4.43, 24.71], [-1.06, 7.84, 24.7], [-4.61, 6.14, 25.03], [-6.93, 3.7, 25.81], [-3.29, 7.07, 26.23], [-1.3, 5.22, 26.31], [-1.25, 7.67, 27.44], [-7.97, 4.63, 27.44], [-2.38, 6.17, 27.9], [-4.63, 3.54, 28.65], [-1.23, 5.47, 29.1], [-3.5, 7.08, 28.93], [1.23, 4.59, 7.66], [-5.8, 7.69, 7.66], [0.0, 1.24, 8.19], [2.36, 3.69, 8.7], [1.31, 2.19, 9.23], [-5.92, 5.18, 9.23], [-5.91, 7.66, 10.41], [1.35, 4.62, 10.41], [-6.94, 6.14, 10.88], [-4.59, 8.59, 11.62], [-5.75, 5.38, 11.98], [1.15, 1.98, 11.97], [1.17, 4.43, 13.35], [-5.73, 7.84, 13.35], [0.01, 1.23, 13.67], [2.36, 3.68, 14.46], [1.33, 2.14, 14.9], [-5.93, 5.22, 14.9], [-5.91, 7.68, 16.1], [1.35, 4.59, 16.1], [-6.94, 6.14, 16.54], [-4.59, 8.59, 17.33], [-5.75, 5.38, 17.65], [1.15, 1.98, 17.65], [1.17, 4.43, 19.04], [-5.73, 7.84, 19.04], [0.01, 1.23, 19.36], [2.36, 3.68, 20.15], [1.33, 2.14, 20.59], [-5.93, 5.22, 20.59], [-5.91, 7.68, 21.79], [1.35, 4.59, 21.79], [-6.94, 6.14, 22.23], [-4.59, 8.59, 23.02], [-5.75, 5.38, 23.34], [1.15, 1.98, 23.34], [1.13, 4.42, 24.75], [-5.77, 7.84, 24.73], [-0.0, 1.2, 25.06], [2.31, 3.65, 25.85], [1.32, 2.11, 26.3], [-5.92, 5.22, 26.27], [-5.9, 7.63, 27.47], [1.31, 4.56, 27.56], [-6.92, 6.11, 27.97], [-4.61, 8.64, 28.54], [-5.8, 5.21, 29.06], [1.27, 2.05, 29.09], [-3.43, 4.59, 7.66], [-1.18, 2.78, 7.66], [0.05, 6.14, 8.19], [-2.31, 3.69, 8.7], [-3.35, 2.19, 9.23], [3.4, 5.18, 9.23], [-1.3, 2.75, 10.41], [-3.31, 4.62, 10.41], [-2.32, 1.23, 10.88], [0.03, 3.68, 11.62], [3.57, 5.38, 11.98], [-3.51, 1.98, 11.97], [-3.49, 4.43, 13.35], [-1.11, 2.93, 13.35], [0.05, 6.14, 13.67], [-2.3, 3.68, 14.46], [-3.33, 2.14, 14.9], [3.39, 5.22, 14.9], [-1.29, 2.77, 16.1], [-3.31, 4.59, 16.1], [2.38, 6.14, 16.54], [0.03, 3.68, 17.33], [3.57, 5.38, 17.65], [-3.51, 1.98, 17.65], [-3.49, 4.43, 19.04], [-1.11, 2.93, 19.04], [0.05, 6.14, 19.36], [-2.3, 3.68, 20.15], [-3.33, 2.14, 20.59], [3.39, 5.22, 20.59], [-1.29, 2.77, 21.79], [-3.31, 4.59, 21.79], [2.38, 6.14, 22.23], [0.03, 3.68, 23.02], [3.57, 5.38, 23.34], [-3.51, 1.98, 23.34], [-3.48, 4.42, 24.76], [-1.12, 2.92, 24.75], [0.04, 6.14, 25.08], [-2.29, 3.67, 25.87], [-3.33, 2.12, 26.31], [3.36, 5.19, 26.27], [-1.28, 2.76, 27.5], [-3.36, 4.6, 27.53], [-2.31, 1.17, 27.92], [-0.18, 3.67, 28.9], [3.6, 5.3, 28.96], [-3.39, 2.02, 29.09], [-0.26, 7.32, 56.34], [-2.78, 1.72, 55.98], [0.34, 5.02, 54.06], [-0.25, 7.29, 52.28], [-2.77, 1.69, 51.57], [-0.26, 7.31, 49.77], [-2.78, 1.72, 49.06], [0.35, 4.99, 47.26], [-0.25, 7.28, 45.46], [-2.77, 1.69, 44.75], [-0.26, 7.31, 42.95], [-2.78, 1.72, 42.23], [0.35, 4.99, 40.43], [-0.25, 7.28, 38.64], [-2.77, 1.69, 37.92], [-0.26, 7.31, 36.12], [-2.79, 1.72, 35.38], [0.36, 4.97, 33.56], [-0.26, 7.38, 31.75], [-2.82, 1.7, 31.18], [-7.73, 5.36, 56.34], [-5.55, 4.67, 55.98], [-2.43, 7.96, 54.06], [-7.72, 5.32, 52.28], [-5.54, 4.63, 51.57], [-7.73, 5.35, 49.77], [-5.55, 4.67, 49.06], [-2.42, 7.94, 47.26], [-7.72, 5.32, 45.46], [-5.54, 4.63, 44.75], [-7.73, 5.35, 42.95], [-5.55, 4.67, 42.23], [-2.42, 7.94, 40.43], [-7.72, 5.32, 38.64], [-5.54, 4.63, 37.92], [-7.73, 5.35, 36.12], [-5.54, 4.65, 35.44], [-2.38, 7.91, 33.68], [-7.73, 5.25, 31.9], [-5.57, 4.73, 31.26], [-4.0, 6.34, 56.34], [-1.82, 5.65, 55.98], [-3.39, 4.03, 54.06], [-3.99, 6.31, 52.28], [-1.81, 5.61, 51.57], [-4.0, 6.33, 49.77], [-1.82, 5.65, 49.06], [-3.38, 4.01, 47.26], [-3.98, 6.3, 45.46], [-1.81, 5.61, 44.75], [-4.0, 6.33, 42.95], [-1.82, 5.65, 42.23], [-3.38, 4.01, 40.43], [-3.98, 6.3, 38.64], [-1.81, 5.61, 37.92], [-4.0, 6.33, 36.12], [-1.81, 5.63, 35.41], [-3.38, 4.01, 33.59], [-3.95, 6.28, 31.88], [-1.76, 5.66, 31.2], [-1.23, 3.4, 56.34], [0.95, 2.7, 55.98], [-0.62, 1.09, 54.06], [-1.22, 3.36, 52.28], [0.97, 2.67, 51.57], [-1.22, 3.38, 49.77], [0.95, 2.7, 49.06], [-0.61, 1.06, 47.26], [-1.21, 3.35, 45.46], [0.97, 2.67, 44.75], [-1.22, 3.38, 42.95], [0.95, 2.7, 42.23], [-0.61, 1.06, 40.43], [-1.21, 3.35, 38.64], [0.97, 2.67, 37.92], [-1.22, 3.38, 36.12], [0.94, 2.7, 35.4], [-0.62, 1.05, 33.61], [-1.12, 3.33, 31.4], [1.09, 2.53, 31.23], [2.51, 4.38, 56.34], [-4.59, 8.59, 55.98], [-6.16, 6.98, 54.06], [2.52, 4.34, 52.28], [-4.58, 8.56, 51.57], [2.51, 4.37, 49.77], [-4.59, 8.59, 49.06], [-6.16, 6.95, 47.26], [2.52, 4.34, 45.46], [-4.58, 8.56, 44.75], [2.51, 4.37, 42.95], [-4.59, 8.59, 42.23], [-6.16, 6.95, 40.43], [2.52, 4.34, 38.64], [-4.58, 8.56, 37.92], [2.51, 4.37, 36.12], [-4.59, 8.59, 35.43], [-6.16, 6.91, 33.67], [2.51, 4.31, 31.75], [-4.58, 8.51, 31.5]], "largest_force_eV_per_A": 0.017}, "run_times": ["structure search with the learned potential PET-MAD and D3 (244 atoms): 657 s on 16 vCPUs (AMD EPYC).", "r²SCAN+rVV10 potentials and edges of a bulk crystal in our DFT code, 2 runs (5 to 12 atoms): 6 to 11 s each on 16 vCPUs (AMD EPYC, Intel Xeon).", "HSE06 band edges of a bulk crystal in our DFT code, 2 runs (5 to 12 atoms): 8 to 9 s each on 16 vCPUs (AMD EPYC).", "r²SCAN+rVV10 relaxation of a slab in our DFT code, 3 runs (100 to 244 atoms): 194 to 1,769 s each on 16 vCPUs (Intel Xeon).", "r²SCAN+rVV10 single point of a slab in our DFT code, 3 runs (100 to 244 atoms): 76 to 607 s each on 16 vCPUs (AMD EPYC, Intel Xeon)."]}